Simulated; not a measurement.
{"property": "how strain changes a point defect's energies", "host": "β-Ga2O3", "formula": "Ga2O3", "defect": "Cd on a site of Ga", "symbol": "Cd_Ga", "method": "Plane-wave PAW DFT, in a supercell of 170 sites with one k-point away from Γ, Gaussian smearing of 0.01 eV and no symmetry, at 0 K and without vibrations, dispersion or spin–orbit coupling. Each charge starts from its own lowest site, structure and spin, which a search of many sites, rebonded shapes and random moves had found in r²SCAN and HSE06, without strain. HSE06 relaxed the atoms to 0.005 eV/Å without strain, and to 0.01 at each strain of the series. DD-r²SCAN and r²SCAN each moved the atoms again, without strain. Each method has its own lattice and elastic constants, and its cutoff's middle is 510 eV in HSE06, 570 eV in DD-r²SCAN and 570 eV in r²SCAN. DD-r²SCAN is a dielectric-dependent global hybrid on r²SCAN, whose 26.5% of exact exchange is the inverse of r²SCAN's optical permittivity. G₀W₀ gives only the slope of the host's gap, on r²SCAN's orbitals and lattice and among 4×2×2 k-points, and warned that its gap or screening isn't converged. Each relaxed cell was searched for lower electronic states, with an open shell's net spin held. A strained one starts from the unstrained structure and magnetic order, so another form may come lower under strain. Dipoles come from the stress less the perfect supercell's, averaged over the defect's own symmetry. Charged formation energies have Kumagai and Oba's correction, with r²SCAN's static permittivity and its slope in the strain. Their dipoles take the band edge's own slope, in place of the program's estimated offset.", "known_error": "Against measurements, and as a share of their mean size, HSE06 missed the volumes of 12 dopants in Si, Ge, GaAs and diamond by 20% on average, the pressure shifts of 16 levels in Si, Ge, GaAs and InP by 19%, and the traceless dipoles of 6 defects in Si and diamond by 26%, with every clear sign right. Most of those levels' shifts are largely the band's own. No other host was checked, and so no oxide or nitride.", "definitions": "Strain and stress are positive in tension. The conventional cell's a lies along x and its b in the plane of x and y, and tensors are listed as xx, yy, zz, yz, xz and xy. The elastic dipole is minus the formation energy's slope in the strain, with the atoms' chemical potentials fixed. The relaxation volume is that energy's slope in the pressure, where 1 Å³ is 6.24 meV/GPa. It's the crystal's change of volume at a fixed number of sites. An atom's listed neighbours are only its nearest, and may leave out bonds that are over about a tenth longer. A charged defect's values depend on where its electrons go, and have the Fermi level tied to the valence band's top unless they name the conduction band. Where a strain splits either edge, dipoles and slopes take its mean, while the series takes the highest valence state and the lowest conduction one. Under biaxial strain the crystal is a film on the named plane with a free face, and under uniaxial stress a bar along the named direction with free sides, both by linear elasticity. The values hold only for the printed form and its copies under the host's symmetry. Any form on an unlike site or along an unlike bond wasn't strained, though it can lie close in energy and have slopes of the other sign.", "notes": ["All the methods share a supercell and k-point that needn't have the host's symmetry. Where an unpaired electron has nearly equal orbitals to choose from, that can pick one or turn the dipole.", "At a biaxial strain of +2% in HSE06, the charge +1 may have changed its form, as its spin moved."], "host_crystal": {"space_group": "C2/m", "a_b_c_Å": {"HSE06": [12.279, 3.042, 5.808], "DD-r²SCAN": [12.163, 3.017, 5.77], "r²SCAN": [12.256, 3.04, 5.809]}, "β_in_HSE06_degrees": 103.8, "volume_per_atom_Å3": {"HSE06": 10.53, "DD-r²SCAN": 10.28, "r²SCAN": 10.51}, "bulk_modulus_GPa": {"HSE06": 181, "DD-r²SCAN": 197, "r²SCAN": 181}, "elastic_constants_in_HSE06_GPa": {"C11": 246, "C12": 127, "C13": 135, "C15": -19, "C22": 357, "C23": 81, "C25": 14, "C33": 358, "C35": 8, "C44": 52, "C46": 18, "C55": 76, "C66": 99}, "band_gap_eV": {"HSE06": 4.19, "DD-r²SCAN": 5.74, "r²SCAN": 3.02}, "gap_under_pressure_meV_per_GPa": {"HSE06": 46.3, "DD-r²SCAN": 44.7, "r²SCAN": 45.0, "G₀W₀": 53.8}, "dipole_to_add_per_unit_charge_for_the_conduction_band_in_HSE06_eV": [8.4, 7.8, 9.0, 0.0, -0.6, 0.0]}, "states": [{"charge": 1, "net_spin_μB": 2, "structure_in_HSE06": {"point_group_within_0.04_Å": "m", "in_words": "One Cd has 6 O at 2.06 to 2.20 Å, and lies on a site of Ga, which in the perfect crystal has 6 neighbours at a mean 2.00 Å. The largest moments, in μB, are 0.48 on O, 0.47 on O, 0.24 on O and 0.20 on Cd.", "nearest_atoms_Å": ["Cd 0.00 0.00 0.00", "O -2.02 0.00 -0.44", "O 2.01 0.00 0.69", "O 0.49 1.69 -1.27", "O 0.50 -1.69 -1.27", "O -0.12 -1.65 1.44", "O -0.12 1.66 1.45"]}, "Bader_charges_and_volumes_in_HSE06": "Cd +1.47 e and 12.1 Å³; the perfect host's Ga +2.01 e and 7.7 Å³; the perfect host's O -1.34 e and 12.4 Å³", "elastic_dipole_eV": {"HSE06": [7.5, 11.7, 10.5, 0.0, 1.3, 0.0], "DD-r²SCAN": [11.6, 16.8, 14.5, 0.0, 3.4, 0.0], "r²SCAN": [7.2, 11.5, 10.1, 0.0, 1.0, 0.0]}, "relaxation_volume_Å3": {"HSE06": 8.5, "DD-r²SCAN": 11.3, "r²SCAN": 8.2}, "relaxation_volume_with_the_Fermi_level_at_the_conduction_band_Å3": {"HSE06": 15.9, "DD-r²SCAN": 18.5, "r²SCAN": 15.4}, "slopes_of_the_formation_energy": {"meV_per_%_of_biaxial_strain": {"(0 0 1)": {"HSE06": -130, "DD-r²SCAN": -198, "r²SCAN": -125}}, "meV_per_%_of_strain_under_uniaxial_stress": {"[1 0 0]": {"HSE06": -12, "DD-r²SCAN": -33, "r²SCAN": -9}}}}, {"charge": 0, "net_spin_μB": 1, "structure_in_HSE06": {"point_group_within_0.04_Å": "1", "in_words": "One Cd has 6 O at 2.11 to 2.27 Å, and lies on a site of Ga, which in the perfect crystal has 6 neighbours at a mean 2.00 Å. The largest moments, in μB, are 0.49 on O, 0.11 on Cd and 0.10 on O.", "nearest_atoms_Å": ["Cd 0.00 0.00 0.00", "O -2.08 -0.03 -0.39", "O 0.48 1.72 -1.24", "O 0.50 -1.71 -1.24", "O -0.11 1.64 1.48", "O 2.07 -0.03 0.80", "O -0.11 -1.70 1.49"]}, "Bader_charges_and_volumes_in_HSE06": "Cd +1.41 e and 12.4 Å³", "elastic_dipole_eV": {"HSE06": [10.6, 12.4, 10.6, -1.3, 1.2, 0.1], "DD-r²SCAN": [11.9, 15.4, 12.7, -0.8, 1.7, 0.8], "r²SCAN": [11.1, 11.6, 10.2, 0.0, 1.1, 0.0]}, "relaxation_volume_Å3": {"HSE06": 9.9, "DD-r²SCAN": 10.7, "r²SCAN": 9.8}, "slopes_of_the_formation_energy": {"meV_per_%_of_biaxial_strain": {"(0 0 1)": {"HSE06": -167, "DD-r²SCAN": -196, "r²SCAN": -164}}, "meV_per_%_of_strain_under_uniaxial_stress": {"[1 0 0]": {"HSE06": -40, "DD-r²SCAN": -40, "r²SCAN": -47}}}}, {"charge": -1, "net_spin_μB": 0, "structure_in_HSE06": {"point_group_within_0.1_Å": "m", "in_words": "One Cd has 6 O at 2.14 to 2.33 Å, and lies on a site of Ga, which in the perfect crystal has 6 neighbours at a mean 2.00 Å. The host's other largest moves are O by 0.31 Å and O by 0.31 Å.", "nearest_atoms_Å": ["Cd 0.00 0.00 0.00", "O -2.12 0.00 -0.28", "O 0.49 -1.77 -1.17", "O 0.49 1.77 -1.18", "O 2.06 0.00 0.90", "O -0.12 -1.70 1.58", "O -0.12 1.70 1.58"]}, "Bader_charges_and_volumes_in_HSE06": "Cd +1.34 e and 12.9 Å³", "elastic_dipole_eV": {"HSE06": [12.6, 15.3, 11.9, 0.0, 0.4, 0.0], "DD-r²SCAN": [13.2, 16.3, 12.8, 0.0, 0.2, 0.0], "r²SCAN": [12.5, 15.3, 11.7, 0.0, 0.3, 0.0]}, "relaxation_volume_Å3": {"HSE06": 11.7, "DD-r²SCAN": 11.3, "r²SCAN": 11.6}, "relaxation_volume_with_the_Fermi_level_at_the_conduction_band_Å3": {"HSE06": 4.3, "DD-r²SCAN": 4.2, "r²SCAN": 4.4}, "slopes_of_the_formation_energy": {"meV_per_%_of_biaxial_strain": {"(0 0 1)": {"HSE06": -207, "DD-r²SCAN": -215, "r²SCAN": -206}}, "meV_per_%_of_strain_under_uniaxial_stress": {"[1 0 0]": {"HSE06": -44, "DD-r²SCAN": -44, "r²SCAN": -44}}}}], "levels": [{"transition": "(+1/0)", "above_the_valence_band_eV": {"HSE06": 0.56, "DD-r²SCAN": 1.26, "r²SCAN": 0.05}, "growth_of_its_distance_from_the_valence_band_meV_per_GPa": {"HSE06": 9, "DD-r²SCAN": -4, "r²SCAN": 10}, "growth_of_its_distance_from_the_conduction_band_meV_per_GPa": {"HSE06": 38, "DD-r²SCAN": 49, "r²SCAN": 35}}, {"transition": "(0/-1)", "above_the_valence_band_eV": {"HSE06": 0.92, "DD-r²SCAN": 1.61, "r²SCAN": 0.48}, "growth_of_its_distance_from_the_valence_band_meV_per_GPa": {"HSE06": 11, "DD-r²SCAN": 4, "r²SCAN": 12}, "growth_of_its_distance_from_the_conduction_band_meV_per_GPa": {"HSE06": 35, "DD-r²SCAN": 41, "r²SCAN": 33}}], "agreement_of_the_methods": "Each of the defect's volumes and slopes has 3 methods. Of the 15 that aren't close to zero, they differ on the sign of 1 (the shift of (+1/0) from the valence band), and their range is a median 17% of the largest size. They differ on the order of the charges' volumes.", "series_in_HSE06": {"hydrostatic_pressure": {"volume_change_%": [-1.5, 0.0, 1.5], "pressure_GPa": [2.8, 0.0, -2.63], "band_gap_eV": [4.316, 4.19, 4.065], "charge_+1": {"change_in_formation_energy_meV": [143, 0, -145], "the_same_at_the_conduction_band_meV": [269, 0, -270], "mean_distance_from_Cd_to_its_6_nearest_O_Å": [2.143, 2.155, 2.17]}, "charge_0": {"change_in_formation_energy_meV": [167, 0, -168], "mean_distance_from_Cd_to_its_6_nearest_O_Å": [2.179, 2.191, 2.205]}, "charge_-1": {"change_in_formation_energy_meV": [199, 0, -197], "mean_distance_from_Cd_to_its_6_nearest_O_Å": [2.226, 2.236, 2.246]}, "(+1/0)_above_the_valence_band_eV": [0.585, 0.561, 0.537], "(0/-1)_above_the_valence_band_eV": [0.955, 0.924, 0.895]}, "biaxial_strain_on_(0 0 1)": {"strain_%": [-2.0, -1.0, 0.0, 1.0, 2.0], "stress_GPa": [-7.17, -3.62, 0.0, 3.62, 7.17], "volume_change_per_unit_strain": 1.39, "band_gap_eV": [4.386, 4.293, 4.19, 4.038, 3.861], "rise_of_the_valence_top_beyond_its_mean_slope_meV": [-2, -1, 0, 41, 98], "charge_+1": {"change_in_formation_energy_meV": [240, 125, 0, -94, -194], "the_same_at_the_conduction_band_meV": [436, 227, 0, -246, -524], "mean_distance_from_Cd_to_its_6_nearest_O_Å": [2.132, 2.143, 2.155, 2.17, 2.224]}, "charge_0": {"change_in_formation_energy_meV": [315, 162, 0, -171, -353], "mean_distance_from_Cd_to_its_6_nearest_O_Å": [2.168, 2.179, 2.191, 2.205, 2.223]}, "charge_-1": {"change_in_formation_energy_meV": [398, 204, 0, -251, -523], "mean_distance_from_Cd_to_its_6_nearest_O_Å": [2.215, 2.225, 2.236, 2.247, 2.259]}, "(+1/0)_above_the_valence_band_eV": [0.635, 0.598, 0.561, 0.483, 0.402], "(0/-1)_above_the_valence_band_eV": [1.006, 0.965, 0.924, 0.844, 0.753]}, "uniaxial_stress_along_[1 0 0]": {"strain_%": [-1.0, 0.0, 1.0], "stress_GPa": [-1.6, 0.0, 1.59], "volume_change_per_unit_strain": 0.39, "band_gap_eV": [4.221, 4.19, 4.157], "charge_+1": {"change_in_formation_energy_meV": [10, 0, -10], "the_same_at_the_conduction_band_meV": [41, 0, -43], "mean_distance_from_Cd_to_its_6_nearest_O_Å": [2.154, 2.155, 2.157]}, "charge_0": {"change_in_formation_energy_meV": [36, 0, -44], "mean_distance_from_Cd_to_its_6_nearest_O_Å": [2.189, 2.191, 2.188]}, "charge_-1": {"change_in_formation_energy_meV": [44, 0, -47], "mean_distance_from_Cd_to_its_6_nearest_O_Å": [2.234, 2.236, 2.238]}, "(+1/0)_above_the_valence_band_eV": [0.587, 0.561, 0.526], "(0/-1)_above_the_valence_band_eV": [0.931, 0.924, 0.921]}}, "run_times": ["HSE06 relaxation and search for lower states of the perfect supercell, in the DFT code (170 atoms): 29 s on one H200.", "HSE06 relaxation and search for lower states, in the DFT code, 3 runs (170 atoms): 1,072 to 3,659 s each on 16 vCPUs (AMD EPYC 9755, Intel Xeon).", "HSE06 relaxations and searches for lower states under strain of the perfect supercell, in the DFT code, 2 runs (170 atoms): 53 to 57 s each on one H200.", "HSE06 relaxations and searches for lower states under strain of the perfect supercell, in the DFT code (170 atoms): 91 s on one H100.", "HSE06 relaxations and searches for lower states under strain, in the DFT code, 3 runs (170 atoms): 7,484 to 12,540 s each on 16 vCPUs (AMD EPYC, Intel Xeon).", "DD-r²SCAN relaxation and search for lower states of the perfect supercell, in the DFT code (170 atoms): 42 s on one H200.", "DD-r²SCAN relaxation and search for lower states, in the DFT code, 3 runs (170 atoms): 50 to 123 s each on one H100.", "r²SCAN relaxation and search for lower states of the perfect supercell, in the DFT code (170 atoms): 139 s on 8 vCPUs (AMD EPYC).", "r²SCAN relaxation and search for lower states, in the DFT code, 3 runs (170 atoms): 222 to 825 s each on 8 vCPUs (Intel Xeon)."]}